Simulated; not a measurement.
{"material": "amorphous Si₅₀Mg₄₀Ti₁₀ oxynitride with 22% N", "family": "silicate, aluminate and oxynitride glasses", "design": {"Al": 0, "Mg": 40, "Sr": 0, "La": 0, "Y": 0, "Sc": 0, "Ta": 0, "Ti": 10, "nitrogen": 22}, "nominal_atomic_percent": {"Si": 20.48, "Mg": 16.38, "Ti": 4.1, "O": 46.05, "N": 12.99}, "method": "One small cell of this glass, which a learned potential quenched from the melt. r²SCAN in the DFT code relaxed the atoms without spin, in a cell whose volume the potential had set, and HSE06 was run on the result. A gap lies between a cell's highest filled and lowest empty levels at Γ, so tail and defect states count. The formation energy is from the elements' crystals and O₂ and N₂ molecules, with no correction. The quench is many orders of magnitude faster than any real melt's, and the glass has no hydrogen or pores, so a deposited film may be denser or lighter. This composition may crystallise, unmix or lose nitrogen when it is really melted.", "check_against_measurements": "None of these values has been checked against measurements.", "atoms_in_the_cell": {"Mg": 13, "N": 10, "O": 36, "Si": 16, "Ti": 3}, "shows_crystalline_order": false, "formation_energy_ev_per_atom": -2.521, "r2scan_gap_ev": 2.543, "hse06_gap_ev": 3.679, "relaxation": {"converged": true, "steps": 10, "energy_change_ev": -0.166, "largest_force_left_ev_per_angstrom": 0.012}, "structure_from_the_learned_potential": {"cubic_cell_side_angstrom": 9.876, "positions_angstrom": {"Mg": [[5.818, 2.62, 2.12], [8.082, 5.213, 6.819], [3.095, 8.839, 1.902], [0.392, 7.032, 6.593], [7.425, 5.399, 0.569], [3.232, 5.31, 2.665], [2.74, 9.168, 4.834], [5.832, 0.606, 9.313], [8.107, 8.485, 8.446], [7.887, 1.921, 4.132], [4.957, 7.664, 8.271], [0.396, 3.797, 2.265], [4.79, 1.554, 4.506]], "N": [[6.342, 2.527, 8.434], [3.893, 4.171, 8.697], [2.356, 3.664, 1.196], [4.661, 1.984, 0.5], [6.81, 8.73, 4.791], [6.53, 1.418, 5.794], [9.11, 7.603, 3.534], [0.864, 1.581, 6.408], [6.012, 4.279, 6.29], [8.506, 3.124, 6.794]], "O": [[4.01, 6.484, 7.037], [2.132, 8.587, 9.521], [1.12, 8.775, 6.05], [8.89, 2.432, 0.628], [7.718, 0.033, 9.781], [4.036, 6.945, 1.715], [3.836, 2.303, 2.974], [2.745, 3.334, 6.38], [6.262, 6.875, 9.743], [9.833, 7.467, 8.499], [1.956, 5.938, 9.457], [6.988, 5.948, 4.286], [5.981, 4.157, 0.799], [3.438, 0.856, 5.746], [6.493, 3.413, 3.761], [1.608, 9.001, 3.246], [0.308, 5.146, 6.209], [8.291, 7.067, 6.213], [6.223, 9.047, 7.563], [0.323, 0.567, 9.328], [4.386, 5.061, 4.328], [8.363, 4.945, 8.797], [2.734, 1.087, 8.266], [6.353, 8.158, 2.204], [9.367, 0.281, 4.469], [1.291, 5.619, 3.036], [9.605, 3.069, 4.031], [8.539, 9.7, 6.822], [4.737, 8.871, 0.14], [1.003, 3.619, 8.729], [0.477, 7.429, 1.233], [9.357, 0.18, 1.986], [6.476, 0.893, 3.011], [8.93, 5.287, 1.83], [2.399, 0.829, 1.076], [4.357, 9.312, 3.563]], "Si": [[5.987, 9.245, 3.362], [5.222, 3.313, 9.465], [2.514, 1.735, 6.739], [0.009, 6.438, 2.476], [7.797, 7.319, 4.669], [1.09, 7.289, 9.613], [8.972, 0.785, 0.549], [6.78, 2.766, 6.838], [2.324, 4.32, 9.478], [3.29, 2.235, 1.447], [5.357, 7.623, 1.02], [6.926, 9.71, 6.226], [1.92, 0.341, 9.447], [0.081, 0.157, 6.022], [5.947, 4.702, 4.585], [9.875, 9.156, 3.24]], "Ti": [[0.284, 3.39, 5.74], [9.045, 3.319, 8.722], [4.096, 4.735, 6.816]]}}, "structure_relaxed_by_dft": {"cubic_cell_side_angstrom": 9.876, "positions_angstrom": {"Mg": [[5.796, 2.628, 2.147], [8.092, 5.211, 6.847], [3.094, 8.856, 1.83], [0.405, 7.02, 6.547], [7.417, 5.398, 0.628], [3.251, 5.381, 2.649], [2.761, 9.144, 4.772], [5.799, 0.615, 9.312], [8.13, 8.506, 8.378], [7.857, 1.925, 4.107], [4.994, 7.657, 8.216], [0.454, 3.873, 2.394], [4.752, 1.578, 4.56]], "N": [[6.275, 2.523, 8.428], [3.899, 4.224, 8.802], [2.358, 3.701, 1.271], [4.639, 1.986, 0.543], [6.793, 8.729, 4.773], [6.524, 1.434, 5.779], [9.109, 7.612, 3.547], [0.925, 1.575, 6.333], [6.053, 4.306, 6.278], [8.498, 3.102, 6.866]], "O": [[3.996, 6.44, 7.035], [2.1, 8.599, 9.631], [1.119, 8.754, 5.971], [8.799, 2.403, 0.582], [7.69, 0.002, 9.744], [4.037, 6.984, 1.67], [3.808, 2.256, 3.02], [2.967, 3.233, 6.42], [6.266, 6.859, 9.733], [9.861, 7.507, 8.442], [1.907, 5.947, 9.506], [7.007, 5.963, 4.253], [6.004, 4.139, 0.829], [3.492, 0.732, 5.81], [6.515, 3.419, 3.767], [1.599, 8.987, 3.187], [0.333, 5.12, 6.195], [8.286, 7.06, 6.218], [6.265, 9.029, 7.521], [0.297, 0.572, 9.308], [4.435, 5.084, 4.212], [8.386, 4.943, 8.848], [2.726, 1.047, 8.285], [6.358, 8.18, 2.156], [9.372, 0.303, 4.426], [1.296, 5.688, 3.022], [9.559, 3.094, 4.081], [8.564, 9.727, 6.772], [4.747, 8.868, 0.075], [1.034, 3.606, 8.769], [0.337, 7.414, 1.193], [9.336, 0.162, 1.95], [6.472, 0.894, 2.992], [8.905, 5.259, 1.915], [2.356, 0.858, 1.096], [4.354, 9.294, 3.512]], "Si": [[5.982, 9.25, 3.326], [5.219, 3.301, 9.517], [2.561, 1.673, 6.742], [9.849, 6.447, 2.483], [7.79, 7.324, 4.671], [1.05, 7.304, 9.623], [8.932, 0.773, 0.513], [6.762, 2.76, 6.854], [2.322, 4.344, 9.55], [3.271, 2.244, 1.497], [5.358, 7.64, 0.974], [6.938, 9.727, 6.189], [1.889, 0.357, 9.474], [0.112, 0.16, 5.966], [5.957, 4.724, 4.55], [9.865, 9.157, 3.211]], "Ti": [[0.213, 3.367, 5.785], [9.079, 3.335, 8.762], [4.176, 4.685, 6.95]]}}, "run_times": ["a learned potential's quench at 7 K/ps in LAMMPS, 4 melts to a run, 4 runs (400 to 401 atoms): 3,763 to 5,014 s each on 4 vCPUs (AMD EPYC).", "a learned potential's quench of 6 small cells in LAMMPS (78 atoms): 270 s on 4 vCPUs (AMD EPYC).", "r²SCAN relaxation, 6 runs (76 to 78 atoms): 24 to 84 s each on 16 vCPUs (AMD EPYC, Intel Xeon).", "r²SCAN single point, 6 runs (76 to 78 atoms): 5 to 20 s each on 16 vCPUs (AMD EPYC, Intel Xeon).", "HSE06 single point, 6 runs (76 to 78 atoms): 23 to 41 s each on 16 vCPUs (AMD EPYC, Intel Xeon)."]}